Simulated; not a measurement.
{"subject": "a clean grain boundary", "material": "TaN (WC type)", "boundary": "(60-61) twin boundary", "method": "Plane-wave PAW DFT in our DFT code, at 0 K, without vibrations or spin–orbit coupling. The cell is a periodic bicrystal of 140 atoms, with two equivalent boundaries about 15 Å apart. r²SCAN relaxed its atoms (to 0.01 eV/Å, from a shaken start in place of the program's test for saddles) and its third vector, with the other two held at r²SCAN's bulk lattice. The boundary's energy is the bicrystal's excess over the perfect crystal, on the same k-points in the plane. The work of separation is the energy to part one boundary into two faces in the same repeat, so it has no plastic work and no larger reconstruction. The faces are as the cut leaves them, and may keep part of the boundary. r²SCAN relaxed the faces on a coarser mesh, and their energy is on the bicrystal's. The values in PBEsol and RPBE are single points on r²SCAN's structures, scaled evenly to each method's own bulk volume. The bicrystal's mesh has 64 k-points, a Gaussian smearing of 0.15 eV is extrapolated to none, and the smooth cutoff's middle is 510 eV in r²SCAN, 480 eV in PBEsol and 480 eV in RPBE. The search for lower electronic states was on for these energies.", "search": "Potentials only proposed the structures. 7,623 trials, many with annealing, varied the grains' slide and the boundary's number of atoms, in one coincidence cell alone, at the crystal's own composition. Most ran on the learned potential NEP89, and the learned potential PET-MAD ranked the best. The first two searches, which were independent, did not end on the same energy. r²SCAN relaxed 3 candidates, and this is the lowest that ended soundly, or the simplest within 0.003 J/m² plus 0.7% of it. The cut is the weakest that the potential found among 98 flat and wavy ones.", "lab_check": "Our energies of conducting compounds' boundaries have no lab check, as we found no usable measurement.", "our_tests": "These are of samples from all our crystals. Of 62 boundaries searched again, about three times as long and from other seeds, 4 fell by 3 to 5% in energy and no other by over 1%. In 30, grains 1.7 times as thick changed the energy by 1.3% on average (at most 6.5%), and the excess volume by 0.03 Å (10% of its mean). Relaxing 13 again, with no symmetry and the program's own tolerances and test for saddles, left 12 within 0.5%, while one grain of the other transformed. On six, VASP's r²SCAN was within 3% of our DFT code's in the work of separation, and in the energy within 4%, or 0.003 J/m² for a twin of 0.02.", "doubts": ["Its work of separation is an upper bound, as a larger repeat or a further search may find a weaker cut.", "Some of these results are doubtful; see the notes after them."], "geometry": {"relation": "The upper grain is the lower one turned by 180° about the boundary's normal.", "disorientation_deg": 17, "lower_grain's_directions": {"x": "[1-210]", "y": "[1 0 -1 -12]"}, "r²SCAN_lattice_constants_A": [2.937, 2.937, 2.885], "in_series": ["twins by 180° on planes through [1-210], at 163° (twice the plane's angle to (0001))"]}, "boundary_energy_J_m2": {"r²SCAN": 2.436, "PBEsol": 2.44, "RPBE": 2.088}, "work_of_separation_J_m2": {"r²SCAN": 3.89, "PBEsol": 4.04, "RPBE": 3.04}, "agreement": "The methods agree on the sign of the boundary's energy, and span 14% of r²SCAN's value. The methods agree on the sign of the work of separation, and span 26% of r²SCAN's value.", "r²SCAN_plain_faces": {"about": "r²SCAN relaxed the perfect crystal's slab, 14 Å thick or more and in its smallest repeat, at the flat cut on this plane that the potential found weakest. Where the grains' planes differ, it's the mean of their two slabs. They weren't rebuilt, and here lie well above the faces that the boundary's own cut leaves. The work to those faces is the work of that cleaving less the boundary's energy.", "work_of_cleaving_the_perfect_crystal_J_m2": 6.91, "work_of_separation_to_those_faces_J_m2": 4.47}, "r²SCAN_form": {"about": "A bond joins unlike atoms within 2.78 Å, so any between like atoms go uncounted. An atom is disturbed if its nearest shells, of twelve or more atoms, lie, as a root mean square, over a tenth of the shortest bond from their places in either grain. A hole's radius is the distance from its middle to the nearest nucleus. Counts are for one boundary.", "excess_volume_A3_per_A2": 0.46, "repeat_in_coincidence_cells": 1, "repeat's_area_A2": 51.4, "the_boundary's_plane_is": "no mirror or glide plane", "disturbed_atoms_per_nm2": 62.3, "net_bonds_missing_per_nm2": 15.6, "bonds_cut_in_separation_per_nm2": 21.4, "shortest_distances_A": {"bicrystal": {"N–N": 2.73, "N–Ta": 2.04, "Ta–Ta": 2.74}, "bulk": {"N–N": 2.88, "N–Ta": 2.23, "Ta–Ta": 2.88}}, "roomiest_hole's_radius_A": {"bicrystal": 2.15, "bulk": 1.84}}, "r²SCAN_sites": {"about": "The 12 most disturbed of the boundary's unlike sites, and then the bulk's.", "columns": ["element", "height_over_the_boundary_A", "in_each_repeat", "bonds", "shortest_bond_A", "mean_bond_A", "voronoi_volume_A3", "bader_charge_e"], "rows": [["Ta", -0.34, 1, 5, 2.17, 2.24, 13.3, 1.79], ["Ta", -1.7, 1, 4, 2.04, 2.14, 13.5, 1.57], ["Ta", 1.09, 1, 4, 2.16, 2.28, 14.2, 0.99], ["N", 1.27, 1, 5, 2.1, 2.22, 11.8, -1.64], ["Ta", -0.23, 1, 4, 2.1, 2.17, 13.1, 1.21], ["N", -0.49, 1, 6, 2.14, 2.18, 10.2, -1.78], ["Ta", -0.51, 1, 6, 2.17, 2.27, 11.8, 1.78], ["N", 0.25, 1, 6, 2.21, 2.33, 11.6, -1.67], ["N", 1.27, 1, 6, 2.22, 2.25, 11.0, -1.66], ["Ta", -0.4, 1, 6, 2.22, 2.23, 10.9, 1.73], ["N", 1.31, 1, 6, 2.27, 2.29, 11.9, -1.69], ["N", -1.5, 1, 5, 2.17, 2.23, 12.7, -1.69], ["Ta", "bulk", null, 6, 2.23, 2.23, 10.8, 1.66], ["N", "bulk", null, 6, 2.23, 2.23, 10.8, -1.66]]}, "r²SCAN_other_forms": [{"repeat_in_coincidence_cells": 1, "boundary_energy_J_m2": 2.456, "excess_volume_A3_per_A2": 0.41}, {"repeat_in_coincidence_cells": 1, "boundary_energy_J_m2": 2.516, "excess_volume_A3_per_A2": 0.45}], "r²SCAN_structure": {"about": "The relaxed bicrystal, in Cartesian Å. One boundary lies at z = 15.14, and the other at about 0.", "cell": [[2.937, 0.0, 0.0], [-1.468, 17.494, 0.0], [0.0, 0.0, 30.283]], "atoms": ["N -0.73 9.61 0.25", "Ta 0.73 7.95 0.61", "Ta 2.20 5.37 1.09", "N 0.73 17.49 1.27", "N 2.20 3.09 1.27", "N 0.73 14.47 1.31", "N 0.73 11.49 1.82", "Ta 0.73 1.53 2.09", "Ta -0.73 16.01 2.11", "Ta -0.73 13.04 2.30", "N 0.73 8.59 2.56", "Ta -0.73 10.14 2.82", "N 0.73 5.52 2.89", "Ta 2.20 7.23 3.40", "N 0.73 2.84 3.68", "N 0.73 0.05 3.75", "N -0.73 14.65 3.91", "Ta 2.20 4.34 4.01", "N -0.73 11.77 4.29", "Ta 2.20 1.56 4.53", "Ta 0.73 16.19 4.66", "N -0.73 8.93 4.84", "Ta 0.73 13.33 4.92", "N 2.20 6.05 5.36", "Ta 0.73 10.48 5.39", "Ta 0.73 7.62 5.93", "N 2.20 3.24 5.96", "N 2.20 0.35 6.29", "N 0.73 14.99 6.50", "Ta 0.73 4.78 6.51", "N 0.73 12.13 6.85", "Ta 0.73 1.93 6.99", "Ta -0.73 16.54 7.21", "N 0.73 9.29 7.35", "Ta -0.73 13.68 7.48", "N 0.73 6.44 7.92", "Ta -0.73 10.83 7.93", "N 0.73 3.61 8.44", "Ta 2.20 7.99 8.46", "N 0.73 0.75 8.79", "N -0.73 15.36 9.03", "Ta 2.20 5.15 9.06", "N -0.73 12.48 9.37", "Ta 2.20 2.31 9.49", "Ta 0.73 16.92 9.74", "N -0.73 9.68 9.85", "Ta 0.73 14.04 9.99", "Ta 0.73 11.20 10.45", "N 2.20 6.78 10.46", "Ta 0.73 8.36 10.97", "N 2.20 4.00 10.99", "N 2.20 1.12 11.32", "N 0.73 15.71 11.53", "Ta 0.73 5.54 11.66", "N 0.73 12.92 11.76", "Ta 0.73 2.68 12.06", "Ta -0.73 17.25 12.24", "N 0.73 10.01 12.28", "Ta -0.73 14.34 12.46", "N 0.73 7.29 12.93", "Ta -0.73 8.83 13.40", "Ta 0.73 11.76 13.44", "N 0.73 4.29 13.64", "N 0.73 1.43 13.88", "N -0.73 15.94 14.02", "Ta 2.20 3.04 14.64", "N -0.73 10.65 14.65", "Ta 0.73 17.48 14.74", "Ta 0.73 6.19 14.80", "Ta 0.73 14.50 14.91", "N 2.20 7.89 15.39", "Ta 0.73 9.54 15.75", "Ta -0.73 12.12 16.23", "N 0.73 0.01 16.41", "N -0.73 14.41 16.41", "N 0.73 3.03 16.45", "N 0.73 6.00 16.97", "Ta 0.73 15.97 17.23", "Ta 2.20 1.49 17.25", "Ta 2.20 4.46 17.44", "N 0.73 8.90 17.70", "Ta 2.20 7.36 17.96", "N 0.73 11.97 18.03", "Ta -0.73 10.26 18.55", "N 0.73 14.66 18.82", "N 0.73 17.44 18.90", "N 2.20 2.84 19.05", "Ta -0.73 13.16 19.15", "N 2.20 5.72 19.43", "Ta -0.73 15.94 19.67", "Ta 0.73 1.30 19.81", "N 2.20 8.57 19.98", "Ta 0.73 4.17 20.06", "N -0.73 11.44 20.50", "Ta 0.73 7.02 20.53", "Ta 0.73 9.88 21.07", "N -0.73 14.25 21.10", "N -0.73 17.14 21.44", "N 0.73 2.51 21.64", "Ta 0.73 12.71 21.65", "N 0.73 5.36 21.99", "Ta 0.73 15.56 22.13", "Ta 2.20 0.95 22.36", "N 0.73 8.21 22.49", "Ta 2.20 3.82 22.62", "N 0.73 11.05 23.06", "Ta 2.20 6.66 23.07", "N 0.73 13.88 23.59", "Ta -0.73 9.51 23.60", "N 0.73 16.75 23.93", "N 2.20 2.13 24.17", "Ta -0.73 12.34 24.20", "N 2.20 5.02 24.51", "Ta -0.73 15.19 24.63", "Ta 0.73 0.58 24.88", "N 2.20 7.81 24.99", "Ta 0.73 3.45 25.13", "Ta 0.73 6.29 25.59", "N -0.73 10.71 25.61", "Ta 0.73 9.13 26.11", "N -0.73 13.49 26.14", "N -0.73 16.38 26.46", "N 0.73 1.78 26.68", "Ta 0.73 11.95 26.80", "N 0.73 4.57 26.90", "Ta 0.73 14.82 27.20", "Ta 2.20 0.24 27.38", "N 0.73 7.48 27.42", "Ta 2.20 3.16 27.60", "N 0.73 10.20 28.07", "Ta 2.20 8.67 28.54", "Ta 0.73 5.74 28.58", "N 0.73 13.21 28.78", "N 0.73 16.06 29.02", "N 2.20 1.55 29.16", "Ta -0.73 14.46 29.78", "N 2.20 6.85 29.79", "Ta 0.73 0.01 29.88", "Ta 0.73 11.31 29.94", "Ta 0.73 2.99 30.05"]}, "notes_on_the_results": {"doubts": ["Few or none of the search's random starts led straight to this form, so a lower one may well exist.", "In r²SCAN, PBEsol and RPBE the cleaved cell is spin-polarised."]}, "run_times": ["search for the boundary's low forms, on the learned potential NEP89 (in LAMMPS) and the learned potential PET-MAD, 6 runs: 1,371 to 1,834 s each on 16 vCPUs (AMD EPYC).", "r²SCAN relaxation of the bulk, in our DFT code (2 atoms): 33 s on 16 vCPUs (AMD EPYC).", "r²SCAN relaxation of one form of the boundary, with single points of it and of the perfect crystal, in our DFT code, 3 runs (140 to 148 atoms): 606 to 1,741 s each on 32 vCPUs (AMD EPYC, Intel Xeon).", "r²SCAN single points of the bicrystal and the perfect crystal, in our DFT code, in which at least one calculation stopped for want of memory: 5,413 s on 32 vCPUs (Intel Xeon).", "r²SCAN single points of the bicrystal and the perfect crystal, in our DFT code, 3 runs (140 to 148 atoms): 164 to 183 s each on one H100.", "search for the weakest cut, on the learned potential PET-MAD (140 atoms): 141 s on 16 vCPUs (AMD EPYC).", "r²SCAN relaxation and single point of the cleaved cell, in our DFT code, 2 runs (68 to 140 atoms): 376 to 1,537 s each on one H100.", "PBEsol relaxation of the bulk, in our DFT code (2 atoms): 27 s on 16 vCPUs (AMD EPYC).", "PBEsol single points of the bicrystal and the perfect crystal, in our DFT code (140 atoms): 75 s on one H100.", "PBEsol single point of the cleaved cell, in our DFT code (140 atoms): 243 s on one H100.", "RPBE relaxation of the bulk, in our DFT code (2 atoms): 26 s on 16 vCPUs (AMD EPYC).", "RPBE single points of the bicrystal and the perfect crystal, in our DFT code (140 atoms): 78 s on one H100.", "RPBE single point of the cleaved cell, in our DFT code (140 atoms): 244 s on one H100.", "search for the perfect crystal's weakest flat cut, on the learned potential PET-MAD (68 atoms): 42 s on 8 vCPUs (AMD EPYC)."]}